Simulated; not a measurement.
{"material": "Pnma ZrPtGe(100) on Pm-3m PbTiO₃(100)", "family": "metals on semiconductors and insulators", "design": {"substrate": "PbTiO3 Pm-3m", "film": "ZrPtGe", "fit": 1}, "method": "One abrupt interface between two stoichiometric slabs in vacuum, at 0 K, with the film strained to the substrate. Indices are on the axes of each space group's standard setting. Each crystal was relaxed beforehand in r²SCAN+rVV10 in VASP. The learned potential PET-MAD ranked its faces and endings, and with D3 chose the arrangement, and but for magnetic metals and some other magnets set the film's thinning and inner displacements and each slab's far face, which DFT holds as they are. r²SCAN+rVV10 in our DFT code (PAW, 480 eV, dipole correction) relaxed up to 6 Å on each side of the interface, and the same atoms of each slab alone, for up to three pairs of endings. The values are those of the pair with the highest work of separation less the cost of its two cuts, which is the potential's less what the bare slabs gain in DFT. Band edges are those of the unstrained bulk crystals in HSE06, plus any spin–orbit shift from r²SCAN in VASP, lined up by the atoms' potentials in each slab's middle, and followed to the interface along any field there.", "check_against_measurements": {"summary": "The barriers were compared with published measurements on 249 pairs, whatever face was measured and with a pair's two barriers related by its measured gap, and were 0.45 eV off for electrons and 0.53 for holes (root mean square), with the largest misses on wide gaps. Their differences between two substrates under one metal beat predicting none, though for electrons only narrowly without the gaps of over 5 eV, but those between two metals on one substrate didn't: they were 0.44 eV off against 0.38, though 70% of those measured at 0.2 eV or more had the right sign. The works were compared with those of 62 pairs, mostly from liquid drops on ceramics or glass and then raised by 28% (the median by which the solid metals' calculated surface energies exceed their liquids' measured surface tensions), and were 0.76 J/m² too high on average, most of all on nitrides, SiC and diamond, and their differences were worse than predicting none (1.04 against 0.54 J/m²). The dipole is unchecked. Where two metals' barriers were calculated to differ by 0.65 eV or more, the measured difference was typically a third of that, so a ranking of metals is the calculation's, and may not hold in real contacts. The 25 electron barriers that were calculated at 0.6 eV or less, with 1.5 eV or more for holes, were 0.5 eV too low on average. About a fifth of the library was added after this comparison: most of its magnets, ordered alloys and semimetals, every crystal of over 24 atoms, and those with Pr, Nd or a noble gas. Eleven electron barriers with those metals, seven of them Cr's, were then 0.77 eV off, or 0.43 without Cr on BN, which was 2.2 eV too low. Three more were stopped unfinished.", "properties": {"electron barrier": {"bar": "missed, with an error in a change of substrate of 0.63 eV, against a bar of 0.40 and 1.31 for predicting no change", "least_change_taken_as_resolved": "0.65 eV"}, "hole barrier": {"bar": "missed, with an error in a change of substrate of 0.80 eV, against a bar of 0.40 and 1.71 for predicting no change", "least_change_taken_as_resolved": "0.8 eV"}}, "failed": {"a barrier's change between two metals on one substrate": "an error of 0.44 eV, against a bar of 0.40 and 0.38 for predicting no change", "work of separation": "an error in a change of 1.04 J/m², against a bar of 0.45 and 0.54 for predicting no change"}}, "known_limit": "Against measurements of liquid metals on crystals with a gap, this method's works of separation did worse than predicting no change. They are those of ideal, clean faces, and can be many times the measured ones, above all on diamond, SiC and nitrides.", "warnings": ["Nothing tests how far the two crystals would react in time, or whether this interface could be grown. Other faces, endings or oxygen contents can give very different values."], "caution": "Some of these results are doubtful; see the notes after them.", "substrate": {"formula": "PbTiO3", "space_group": "Pm-3m", "lattice_lengths_A": [3.93, 3.93, 3.93], "face": "(100)", "cells_in_the_ending": 1, "outer_planes_before_relaxing": "TiO₂, PbO at 2.0 Å", "on_the_relaxed_bare_face": "each element's outermost atom lies at a depth of 0.0 Å for O, 0.2 Å for Ti and 1.7 Å for Pb", "hse06_gap_eV": 2.71, "r2scan_rvv10_gap_without_spin_orbit_coupling_eV": 1.91, "spin_orbit_coupling_included": true, "bare_ionisation_energy_eV": 6.46, "bare_electron_affinity_eV": 3.76}, "film": {"formula": "ZrPtGe", "space_group": "Pnma", "lattice_lengths_A": [6.677, 3.977, 7.685], "face": "(100)", "cells_in_the_ending": 1, "outer_planes_before_relaxing": "Zr, Zr at 0.4 Å, Pt at 1.1 Å, Ge₂ at 1.9 Å", "on_the_relaxed_bare_face": "each element's outermost atom lies at a depth of 0.0 Å for Zr, 0.9 Å for Pt and 1.3 Å for Ge", "note": "The lattice lengths are the unstrained crystal's, and the bare levels the strained film's.", "bare_work_function_eV": 3.69}, "fit": "1 cell of ZrPtGe(100) on 2 of PbTiO₃(100), with [010] along [010], in 30.9 Å² and 74 atoms; the film is strained by +2.3% and −1.2% in the plane and −0.3% along its normal", "values": {"electron_barrier_eV": 0.13, "hole_barrier_eV": 2.57, "work_of_separation_J_per_m2": 3.53, "shortest_distance_across_A": 2.16, "interface_dipole_eV": -0.21}, "standard_errors": {"electron_barrier_eV": 0.2, "hole_barrier_eV": 0.2, "interface_dipole_eV": 0.2}, "definitions": {"electron_barrier_eV": "The substrate's conduction edge less the Fermi level.", "hole_barrier_eV": "The Fermi level less the substrate's valence edge.", "work_of_separation_J_per_m2": "The energy to part the interface into two relaxed slabs, with the film still strained.", "shortest_distance_across_A": "The shortest distance between an atom of the substrate and one of the film.", "interface_dipole_eV": "How far joining raises the film's levels against the substrate's, from where a common vacuum level puts them.", "standard_errors": "Rough allowances for tied endings, a field in a slab, charge in r²SCAN's bands or a semimetal's gap on the k-mesh. They aren't statistical, and leave out the method's own error."}, "search": ["the learned potential PET-MAD, with D3's dispersion, relaxed 48 placings of 6 pairs of endings, and has a work of separation of 3.60 J/m² for this one", "PbTiO₃ ends, before relaxing and in one cell of its face, in TiO₂, PbO at 2.0 Å", "ZrPtGe ends, before relaxing and in one cell of its face, in Zr, Zr at 0.4 Å, Pt at 1.1 Å, Ge₂ at 1.9 Å"], "other_endings": ["in the same DFT with ZrPtGe ending in Zr, Pt at 0.8 Å, Ge₂ at 1.5 Å, Pt at 2.2 Å, which ranks 0.87 J/m² behind: electron barrier 0.12 eV, hole barrier 2.58 eV, dipole −0.73 eV and work of separation 2.71 J/m², with a bare work function of 3.16 eV for ZrPtGe and Zr–O nearest across (its joined cell's furthest atom, of Pt, moved 0.40 Å; less sure, for charge in r²SCAN's own bands)", "in the same DFT with PbTiO₃ ending in PbO, TiO₂ at 2.0 Å, which ranks 1.25 J/m² behind: electron barrier 0.22 eV, hole barrier 2.49 eV, dipole +0.94 eV and work of separation 2.29 J/m², with a bare ionisation energy of 5.24 eV for PbTiO₃ and Zr–O nearest across (its joined cell's furthest atom, of Pb, moved 0.50 Å; less sure, for charge in r²SCAN's own bands)"], "bonding": "shortest distance across 2.16 Å (Zr–O, the film's atom first); contacts within 1.17 times their covalent radii and 0.7 Å of both atoms' shortest: Zr–O 16.2 per nm² at 2.16–2.37 Å, Pt–Ti 3.2 per nm² at 2.79 Å, Zr–Ti 3.2 per nm² at 2.83 Å", "structure": {"cell_A": [[3.93, 0.0, 0.0], [0.0, 7.859, 0.0], [0.0, 0.0, 44.8]], "symbols": "Pb O Ti O O Pb O Ti O O Pb O Ti O O Pb O Ti O O Pb O Ti O O Pb O Ti O O Pb O Ti O O Pb O Ti O O Pb O Ti O O Pb O Ti O O Pt Ge Ge Pt Zr Zr Pt Ge Ge Pt Zr Zr Pt Ge Ge Pt Zr Zr Pt Ge Ge Pt Zr Zr", "substrate_atoms": 50, "positions_from_the_learned_potential_A": [[0.44, 0.05, 6.63], [1.83, 1.96, 6.62], [2.09, 1.99, 8.49], [3.89, 1.93, 8.54], [1.84, 7.85, 8.5], [0.21, 0.03, 10.55], [1.88, 1.95, 10.52], [1.96, 1.96, 12.48], [0.0, 1.96, 12.48], [1.96, 0.0, 12.48], [0.0, 0.0, 14.44], [1.96, 1.96, 14.44], [1.96, 1.96, 16.41], [0.0, 1.96, 16.41], [1.96, 0.0, 16.41], [0.0, 0.0, 18.37], [1.96, 1.96, 18.37], [1.96, 1.95, 20.3], [0.0, 1.95, 20.41], [1.98, 7.86, 20.34], [3.9, 0.15, 22.2], [1.98, 1.84, 22.37], [1.96, 1.95, 24.4], [0.01, 2.21, 24.37], [1.97, 7.82, 24.64], [0.44, 3.98, 6.63], [1.83, 5.89, 6.62], [2.09, 5.92, 8.49], [3.89, 5.86, 8.54], [1.84, 3.92, 8.5], [0.21, 3.96, 10.55], [1.88, 5.88, 10.52], [1.96, 5.89, 12.48], [0.0, 5.89, 12.48], [1.96, 3.93, 12.48], [0.0, 3.93, 14.44], [1.96, 5.89, 14.44], [1.96, 5.89, 16.41], [0.0, 5.89, 16.41], [1.96, 3.93, 16.41], [0.0, 3.93, 18.37], [1.96, 5.89, 18.37], [1.96, 5.92, 20.27], [0.01, 5.88, 20.37], [1.97, 3.92, 20.44], [3.92, 3.87, 22.08], [1.98, 5.98, 22.34], [1.97, 5.87, 24.13], [0.01, 5.74, 24.53], [1.97, 3.97, 24.39], [0.02, 1.72, 38.03], [1.98, 3.3, 38.18], [0.02, 6.92, 37.88], [1.98, 5.56, 36.99], [1.98, 0.62, 36.42], [0.02, 3.65, 36.06], [0.02, 6.62, 35.18], [1.99, 5.13, 34.52], [0.02, 1.22, 34.45], [1.98, 2.69, 33.83], [1.98, 7.51, 33.05], [0.02, 4.63, 32.65], [0.02, 1.61, 31.88], [1.98, 3.09, 31.24], [0.02, 6.98, 31.15], [1.98, 5.53, 30.45], [1.98, 0.69, 29.81], [0.02, 3.58, 29.32], [0.02, 6.48, 28.47], [1.98, 5.01, 27.7], [0.02, 1.18, 27.9], [1.98, 2.53, 27.2], [1.98, 7.59, 26.69], [0.01, 3.92, 25.7]], "relaxed_positions_A": [[0.44, 0.05, 6.63], [1.83, 1.96, 6.62], [2.09, 1.99, 8.49], [3.89, 1.93, 8.54], [1.84, 7.85, 8.5], [0.21, 0.03, 10.55], [1.88, 1.95, 10.52], [1.96, 1.96, 12.48], [0.0, 1.96, 12.48], [1.96, 0.0, 12.48], [0.0, 0.0, 14.44], [1.96, 1.96, 14.44], [1.96, 1.96, 16.41], [0.0, 1.96, 16.41], [1.96, 0.0, 16.41], [0.0, 0.0, 18.37], [1.96, 1.96, 18.37], [1.96, 1.94, 20.34], [0.0, 2.0, 20.41], [1.97, 7.9, 20.36], [3.92, -0.04, 22.17], [1.97, 2.0, 22.37], [1.97, 1.92, 24.45], [0.0, 2.29, 24.39], [1.97, 7.88, 24.48], [0.44, 3.98, 6.63], [1.83, 5.89, 6.62], [2.09, 5.92, 8.49], [3.89, 5.86, 8.54], [1.84, 3.92, 8.5], [0.21, 3.96, 10.55], [1.88, 5.88, 10.52], [1.96, 5.89, 12.48], [0.0, 5.89, 12.48], [1.96, 3.93, 12.48], [0.0, 3.93, 14.44], [1.96, 5.89, 14.44], [1.96, 5.89, 16.41], [0.0, 5.89, 16.41], [1.96, 3.93, 16.41], [0.0, 3.93, 18.37], [1.96, 5.89, 18.37], [1.96, 5.88, 20.33], [0.0, 5.98, 20.39], [1.97, 3.95, 20.38], [3.93, 3.7, 22.17], [1.97, 6.06, 22.33], [1.97, 5.87, 24.2], [0.0, 5.8, 24.61], [1.97, 3.99, 24.44], [0.01, 1.56, 38.0], [1.97, 3.14, 38.14], [0.01, 6.76, 37.84], [1.97, 5.4, 36.95], [1.97, 0.47, 36.38], [0.01, 3.5, 36.02], [0.01, 6.47, 35.14], [1.97, 4.97, 34.48], [0.01, 1.06, 34.42], [1.97, 2.54, 33.79], [1.97, 7.35, 33.01], [0.01, 4.47, 32.62], [0.01, 1.45, 31.85], [1.97, 2.96, 31.21], [0.01, 6.84, 31.12], [1.97, 5.42, 30.4], [1.97, 0.56, 29.76], [0.01, 3.44, 29.32], [0.01, 6.4, 28.44], [1.97, 4.87, 27.73], [0.01, 1.05, 27.83], [1.97, 2.41, 27.19], [1.97, 7.39, 26.59], [0.0, 3.96, 25.75]], "largest_force_eV_per_A": 0.06}, "notes_on_the_results": {"warnings": ["The Fermi level has reached r²SCAN's own conduction band, whose carriers hold it back, so the barriers are less sure. The edges are read just behind the relaxed atoms."]}, "run_times": ["structure search with the learned potential PET-MAD and D3 (74 atoms): 283 s on 16 vCPUs (AMD EPYC).", "r²SCAN+rVV10 potentials and edges of a bulk crystal in our DFT code (5 atoms): 7 s on 16 vCPUs (AMD EPYC).", "HSE06 band edges of a bulk crystal in our DFT code (5 atoms): 5 s on 16 vCPUs (AMD EPYC).", "r²SCAN+rVV10 relaxation of a slab in our DFT code, 7 runs (24 to 74 atoms): 63 to 366 s each on 16 vCPUs (Intel Xeon).", "r²SCAN+rVV10 single point of a slab in our DFT code, 7 runs (24 to 74 atoms): 47 to 212 s each on 16 vCPUs (Intel Xeon)."]}